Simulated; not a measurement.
{"property": "segregation of a dopant, solute or vacancy to a planar fault", "host": "GaSb", "host_structure": "zinc-blende", "fault": "antiphase boundary on (1 1 0)", "guest": "Ge on a site of Sb, at a charge of −1", "series": ["Guests on sites of Sb at the antiphase boundary on (1 1 0) in zinc-blende GaSb"], "definition": "A segregation energy is that of the cell with the guest at a site, less that with it at the reference, 7.6 Å from the fault's middle. A negative one means that the fault binds the guest. The two elements change places across the boundary, so that as built like atoms bond, as many of each. The cell has a uniform background of opposite charge, and no free carriers. The record is for this charge alone, which needn't be the stable one.", "method": "r²SCAN in VASP 6.6.1, with plane waves and PAW, in a fixed periodic cell of 128 sites, in which the faults lie 17 Å apart and the guest 10.6 Å from its images. The learned potential PET-MAD, which knows no charge, relaxed 16 starts, with the guest or its neighbours pushed off each site. r²SCAN relaxed every atom, from each ideal site, shaken and without symmetry. It took the PAW files Sb_GW, Ga and Ge_d, and our own optimiser moved the atoms. Any Bader charges are critic2's, on VASP's grid, and any moments are within the PAW spheres. The plane waves had a cutoff of 390 eV, with Gaussian smearing of 0.01 eV, and energies are taken to zero width. The k-mesh was 2×2×1, shifted off Γ. Each final structure was run with and without spin, unless it had closed shells and a gap of over 0.4 eV, and the lower state kept. HSE06 and PBEsol repeated the main sites as single points on r²SCAN's structures, at 390 and 390 eV. The structures were scaled by 0.999 for PBEsol, which brings the pure host to that functional's own volume. HSE06 began from r²SCAN's spin, at the one k-point (¼, ¼, ¼) and with a coarser grid for the orbitals, and its energies add r²SCAN's change from those to its own mesh and grid. There is no spin–orbit coupling, and no vibration or temperature. Neighbours are listed out to 3.24 Å, or to 1.22 times the nearest one's distance if that is more. The clean fault's and the perfect crystal's values are from smaller cells, with their own meshes and cutoffs. VASP's warning BRMIX is harmless where it comes from starting a charged cell with neutral atoms' densities.", "known_errors": "No segregation energy has been checked against a measurement. Wider or longer cells moved ten guests' energies by 0.003 eV (3%) on average, and at most by 0.019. A search with about three times the starts, and harder shakes, changed one of 32 cases drawn at random by over 0.01 eV: an interstitial H, by 0.08. None of those guests had a lone pair. Any checks and tests that are quoted were made in another program, our DFT code, on like cells. On 33 cases in semiconductors, the two programs' segregation energies differed on average by 0.005 eV (2%) in r²SCAN and 0.004 (2%) in HSE06, and at most by 0.04 of 1.5 eV.", "segregation_energy_on_the_site_nearest_the_fault's_middle_eV": {"r2SCAN": -0.107, "HSE06": -0.123, "PBEsol": -0.101}, "agreement": "The methods agree on the sign. They span 0.022, or 20% of their mean size.", "sites": [{"height_ang": -1.17, "segregation_energy_eV": {"r2SCAN": -0.107, "HSE06": -0.123, "PBEsol": -0.101}, "r2SCAN": {"without_the_guest": {"neighbours_ang": "3 Ga at 2.671, 1 Sb at 2.836"}, "neighbours_ang": "3 Ga at 2.466, 1 Sb at 2.678", "move_off_the_site_ang": 0.01, "bader_charge_e": -0.2, "gap_on_a_mesh_that_misses_the_band_edges_eV": 1.02}}, {"height_ang": -3.25, "segregation_energy_eV": {"r2SCAN": 0.023, "HSE06": 0.024, "PBEsol": 0.019}, "r2SCAN": {"without_the_guest": {"neighbours_ang": "3 Ga at 2.652, 1 Ga at 2.670"}, "neighbours_ang": "3 Ga at 2.454, 1 Ga at 2.464", "move_off_the_site_ang": 0.01, "bader_charge_e": -0.3, "gap_on_a_mesh_that_misses_the_band_edges_eV": 1.06}}, {"height_ang": -5.43, "segregation_energy_eV": {"r2SCAN": -0.005}, "r2SCAN": {"without_the_guest": {"neighbours_ang": "4 Ga at 2.656"}, "neighbours_ang": "4 Ga at 2.457", "move_off_the_site_ang": 0.01, "bader_charge_e": -0.3, "gap_on_a_mesh_that_misses_the_band_edges_eV": 1.1}}, {"height_ang": -7.6, "role": "the reference", "stands_at_eV": 0.0, "r2SCAN": {"without_the_guest": {"neighbours_ang": "4 Ga at 2.655"}, "neighbours_ang": "4 Ga at 2.455", "move_off_the_site_ang": 0.01, "bader_charge_e": -0.3, "gap_on_a_mesh_that_misses_the_band_edges_eV": 1.14}}], "clean_fault_r2SCAN": {"energy_mJ_per_m2": 201, "expansion_along_the_normal_ang": 0.016, "volume_for_each_site_ang3": 28.86}, "perfect_crystal_r2SCAN": {"space_group": "F-43m (216)", "unstrained_cell_to_which_the_indices_refer": {"a_ang": 6.133, "b_ang": 6.133, "c_ang": 6.133, "alpha": 90.0, "beta": 90.0, "gamma": 90.0}, "bulk_modulus_at_fixed_shape_and_sites_GPa": 54, "unstrained_gap_on_its_own_denser_mesh_eV": 0.44}, "structures_r2SCAN": {"about": "The atoms are those nearest the guest, in Å from it, with z along the fault's normal.", "cell_ang": [[8.673, -6.133, 0.0], [8.673, 6.133, 0.0], [0.0, 0.0, 34.724]], "at_a_height_of_-1.17_ang": ["Ge 0.000 0.000 0.000", "Ga 0.000 1.533 -1.929", "Ga -2.006 -1.424 0.181", "Ga 2.006 -1.424 0.181", "Sb 0.001 1.525 2.202", "Sb -2.163 -2.945 -2.036", "Sb 2.163 -2.945 -2.036", "Sb 0.000 0.095 -4.196", "Ga -2.160 -2.937 2.096", "Ga 2.161 -2.938 2.095", "Sb 4.299 -0.016 0.011", "Sb -4.299 -0.016 0.011", "Sb -2.140 3.137 -2.056", "Sb 2.141 3.137 -2.056", "Ga -2.132 3.127 2.136", "Ga 2.133 3.126 2.136", "Ga 0.001 -0.006 4.378"], "at_the_reference": ["Ge 0.000 0.000 0.000", "Ga 0.000 1.427 1.997", "Ga 0.000 1.428 -1.997", "Ga 2.010 -1.411 0.002", "Ga -2.010 -1.411 0.002", "Sb 0.000 0.010 -4.280", "Sb 0.000 0.032 4.288", "Sb -2.140 3.037 -2.144", "Sb 2.140 3.037 -2.144", "Sb -2.141 3.035 2.149", "Sb 2.141 3.035 2.149", "Sb -2.161 -3.042 -2.123", "Sb 2.162 -3.042 -2.123", "Sb 2.161 -3.044 2.128", "Sb -2.161 -3.044 2.128", "Sb 4.302 -0.017 -0.001", "Sb -4.302 -0.017 -0.001"]}, "run_times": ["r²SCAN relaxation of the perfect crystal, in VASP (2 atoms): 129 s on 16 vCPUs (AMD EPYC).", "a search of a boundary's structures on the learned potential PET-MAD (32 atoms): 47 s on 16 vCPUs (AMD EPYC).", "r²SCAN relaxation of a fault, with single points of it and of the perfect crystal, in VASP (32 atoms): 2,581 s on 32 vCPUs (AMD EPYC).", "a search of a guest's sites and forms on the learned potential PET-MAD (128 atoms): 46 s on 16 vCPUs (Intel Xeon).", "r²SCAN runs of the wide cell without a guest, in VASP, 2 runs (128 atoms): 389 to 2,312 s each on 32 vCPUs (AMD EPYC, Intel Xeon).", "r²SCAN relaxation and single point of a guest at one site, in VASP, 4 runs (128 atoms): 1,081 to 1,691 s each on 32 vCPUs (AMD EPYC).", "HSE06 single points on r²SCAN's structures, in VASP, 3 runs (128 atoms): 1,060 to 1,263 s each on 32 vCPUs (Intel Xeon).", "PBEsol search for the perfect crystal's volume, in VASP (2 atoms): 32 s on 16 vCPUs (AMD EPYC).", "PBEsol single points on r²SCAN's structures, in VASP, 3 runs (128 atoms): 179 to 250 s each on 32 vCPUs (AMD EPYC, Intel Xeon)."]}